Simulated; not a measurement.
{"formula": "AgIrCl6", "space_group": "C2", "property": "Bader charges", "method": {"name": "r²SCAN+rVV10, with Bader's analysis of the density", "program": "our DFT code", "known_error": "In our tests on over 100 crystals, our DFT code's and VASP's mean charges of an element differed by 0.01 e in the median, and by about 0.3 e at most, in perchlorates, where our DFT code's match a calculation with all the electrons."}, "notes": ["A Bader charge is not an oxidation state: in a salt it's usually smaller, and in an alloy it also counts how the atoms share the space.", "Our own script averages the atoms' charges, and gives any maximum of the density on a bond between two like atoms of a non-metal or metalloid to those atoms.", "The values leave out spin–orbit coupling.", "The remaining notes are on the crystal's structure and ground state.", "Without a U, the gap in r²SCAN+rVV10 of a compound with moments on an open d shell can be several times too narrow.", "With spin–orbit coupling a gap in r²SCAN+rVV10 is usually too narrow, so it needn't be nearer the real one than the gap without.", "The magnetic orders were compared without spin–orbit coupling, which is strong on Ir, and can change which is lowest.", "r²SCAN+rVV10 can choose the wrong magnetic order, or give one to a crystal that really has none."], "structure": {"cell": {"a": 6.274, "b": 10.861, "c": 5.925, "beta": 110.98}, "sites": [["Ag", "2a", 0, 0, 0], ["Ir", "2a", 0, 0.3326, 0], ["Cl", "4c", 0.2328, 0.1819, 0.2438], ["Cl", "4c", 0.2253, 0.3308, 0.7645], ["Cl", "4c", 0.229, 0.4848, 0.2421]], "relaxed_in": "r²SCAN+rVV10", "starting_structure": "a guess, made by putting other elements into another crystal's structure, and relaxing or resizing it with learned potentials"}, "values": {"mean_charges_e": {"Ag": 0.82, "Ir": 1.24, "Cl": -0.34}, "mean_basin_volumes_Å3": {"Ag": 16.3, "Ir": 13.8, "Cl": 26.4}}, "ground_state": {"method": "r²SCAN+rVV10", "program": "our DFT code", "energy_above_hull_meV_per_atom": 0, "magnetic_order": "antiferromagnetic"}, "run_times": {"this_property": ["Our DFT code, r²SCAN+rVV10 single point with Bader charges (16 atoms, 320 k-points, spin-polarised): 93 s on 16 vCPUs (Intel Xeon)."]}}